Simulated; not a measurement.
{"property": "nucleation of a metal on a surface: a small cluster, flat against heaped", "metal": "Bi", "atoms": 3, "substrate": "bare α-Al₂O₃(0001)", "series": ["Bi clusters on bare α-Al₂O₃(0001), by the number of atoms", "Clusters of 3 atoms on bare α-Al₂O₃(0001), by the metal", "Clusters of 3 Bi atoms, by the substrate"], "slab": "The slab was cut from the bulk crystal, with 4 Al–O₃–Al layers, of which the lowest is held. Its back is bare and relaxed. Its cell has 140 atoms.", "method": "Plane-wave PAW DFT, with a dipole correction, a 2×2 k-mesh and 0.03 eV of Gaussian smearing, from which the energies are extrapolated to none. r²SCAN+rVV10 (cutoff 570 eV) chose the structures. PBEsol (510 eV) and rev-vdW-DF2 (510 eV) relaxed those again wherever they give a value, with no wider search. All are on r²SCAN+rVV10's lattice. In the DFT code each final energy had a search for lower electronic states with collinear spins, which doesn't try every magnetic order. There is no spin–orbit, zero-point or thermal term, and no vibrations were calculated. The free atom is in each method's lowest state, which needn't be the real atom's.", "search": "The learned potentials PET-MAD-S v1.6.0 and PET-OMat-S v1.0.0 (with D3) and a third one relaxed 370 random, grown and altered starts, and any that split or came within 4.3 Å of its periodic image was dropped. r²SCAN+rVV10 at 450 eV on a 1×1 k-mesh shifted off Γ began to relax 16 of their low structures, and went on with 6, of which 4 had the full settings. A potential also chose some of the relaxations' steps, but every structure here ends on DFT's own forces (at most 0.06 eV/Å, or 0.08 in the other relaxed methods).", "definitions": "A cluster is heaped if an atom sits on top of others, or stands over 1.2 Å above one and clearly further from the slab, so an upright one counts. Any other is called flat, and can be tilted, puckered or even three-dimensional. Either may be a saddle. One under which a bond of the slab has parted counts apart, as reacted. Reactions, alloying and defects weren't searched for. But for their difference, the energies are of the lower of flat and heaped, and a positive binding is a gain.", "known_errors": "This method missed our own marks against measurements. In r²SCAN+rVV10, dimers' binding on metals had a median error of 47% (0.09 eV; always guessing the measured median gives 34%), too strong in 6 of 14, with the right sign in 10 of 11 changes over 0.1 eV. Lone atoms' binding, nearly all on metals, had a median error of 26% (0.53 eV; always guessing the measured median gives 15%), too strong in 21 of 26, with the right sign in 48 of 62 changes over 0.1 eV. Whether the flat cluster of six is the lower gave the observed wetting in 50 of 59 pairs, and wrongly said 'wets' in 9 and 'does not wet' in 0, while guessing that metals alone are wetted gets 50. No nitride, silica or passivated face was among these. A search of twice the effort from another seed, on 25 random pairs of this sort, ended over 0.1 eV lower for 8 of 129 structures and as much higher for 1 (by at most 1.2 eV, or 11% of that one's binding against free atoms). It found 6 forms that the first hadn't, and missed 3. With a denser mesh (and a metal one layer thicker) or a wider sheet, the binding per atom of 12 clusters of four against free atoms moved by at most 0.09 eV (2%). Heaped less flat moved by at most 0.11 eV (10% of its mean size), but for one case whose new search missed the lowest heap, by 2.0 eV.", "note": "Its flat form's atoms differ in height by 1.2 Å, so that form isn't a level layer.", "energies_eV": {"heaped less flat, for the whole cluster (positive if flat is lower)": {"r²SCAN+rVV10": 0.89, "PBEsol": 0.87, "rev-vdW-DF2": 0.85}, "binding per atom, against lone adatoms": {"r²SCAN+rVV10": 1.22, "PBEsol": 1.39, "rev-vdW-DF2": 1.23}, "binding of the last atom, against a lone adatom": {"r²SCAN+rVV10": 1.79, "PBEsol": 1.97, "rev-vdW-DF2": 1.73}, "binding per atom, against free atoms": {"r²SCAN+rVV10": 2.11, "PBEsol": 2.39, "rev-vdW-DF2": 2.33}}, "agreement_on_the_sign": {"heaped less flat, for the whole cluster (positive if flat is lower)": "all 3 methods agree", "binding per atom, against lone adatoms": "all 3 methods agree"}, "structures_in_r²SCAN+rVV10": {"surface_cell_ang": [[12.58, 0.0], [-6.29, 10.89]], "flat": {"shape": "planar", "raised_atoms": 0, "distances_between_neighbours_ang": [2.93, 3.0, 3.1], "each_atom's_nearest_in_the_slab_ang": ["Al 2.92, O 3.35", "Al 2.85", "O 2.41, O 2.46"], "heights_over_the_clean_slab's_highest_atom_but_H_ang": [3.02, 3.15, 1.93], "largest_move_of_a_slab_atom_but_H_ang": 0.73, "bader_charge_e": 0.09, "atoms'_Hirshfeld_moments_muB": [0.7, 0.1, 0.0], "moment_of_the_cell_muB": 1.0, "highest_filled_and_lowest_empty_level_on_the_mesh_from_the_vacuum_eV": [-4.9, -3.8], "binding_within_the_cluster_lifted_off_and_frozen_eV": 4.3, "binding_of_that_frozen_cluster_to_the_slab_eV": 2.02, "distance_to_its_periodic_image_ang": 9.6, "atoms_from_its_middle_ang": ["Bi 1.57 0.78 0.32", "Bi -1.42 0.78 0.45", "Bi -0.15 -1.56 -0.77"], "nearest_slab_atoms_ang": ["O -1.35 -1.67 -2.86", "O 1.14 -1.22 -2.83", "Al -1.99 1.38 -2.28", "Al 2.45 -0.14 -2.31", "O 0.41 -3.85 -2.89", "O -0.50 0.78 -2.93", "O 2.17 1.44 -2.91", "Al -1.16 -3.34 -3.43"]}, "heaped": {"shape": "planar", "raised_atoms": 1, "distances_between_neighbours_ang": [2.86, 2.88, 3.11], "each_atom's_nearest_in_the_slab_ang": ["Al 5.07", "Al 3.00", "O 3.05, Al 3.17, O 3.20"], "heights_over_the_clean_slab's_highest_atom_but_H_ang": [5.27, 3.12, 2.67], "largest_move_of_a_slab_atom_but_H_ang": 0.31, "bader_charge_e": 0.1, "atoms'_Hirshfeld_moments_muB": [-0.4, 0.7, 0.6], "moment_of_the_cell_muB": 1.0, "highest_filled_and_lowest_empty_level_on_the_mesh_from_the_vacuum_eV": [-4.49, -3.4], "binding_within_the_cluster_lifted_off_and_frozen_eV": 4.37, "binding_of_that_frozen_cluster_to_the_slab_eV": 1.06, "distance_to_its_periodic_image_ang": 9.6, "atoms_from_its_middle_ang": ["Bi -0.26 0.06 1.58", "Bi 1.62 0.35 -0.57", "Bi -1.36 -0.41 -1.02"], "nearest_slab_atoms_ang": ["Al 0.71 -0.07 -3.39", "O -0.56 -1.12 -3.87", "O -2.21 0.88 -3.83"]}}, "lone_adatom": {"binding_against_the_free_atom_eV": {"r²SCAN+rVV10": 0.89, "PBEsol": 1.0, "rev-vdW-DF2": 1.1}, "in_r²SCAN+rVV10": {"each_atom's_nearest_in_the_slab_ang": ["O 2.29"], "heights_over_the_clean_slab's_highest_atom_but_H_ang": [2.11], "largest_move_of_a_slab_atom_but_H_ang": 0.41, "bader_charge_e": 0.03, "atoms'_Hirshfeld_moments_muB": [0.9], "moment_of_the_cell_muB": 1.0, "highest_filled_and_lowest_empty_level_on_the_mesh_from_the_vacuum_eV": [-4.85, -3.03]}}, "free_atom's_unpaired_electrons": {"r²SCAN+rVV10": 3.0, "PBEsol": 3.0, "rev-vdW-DF2": 3.0, "HSE06+D3(BJ)": 3.0}, "clean_slab_in_r²SCAN+rVV10": {"band_edges_from_the_vacuum_on_a_3x3_mesh_through_Gamma_eV": [-6.64, -1.28]}, "other_runs": "Those of the lone adatom, the clean slab and the other references are in this pair's record of two atoms, and each smaller cluster's in its own.", "run_times": ["relaxations with a learned potential, and not DFT, 4 runs (143 atoms): 1 to 26 s each on one shared H100.", "search for a cluster's structures on the learned potential PET-MAD-S v1.6.0 (143 atoms): 943 s on 8 vCPUs (AMD EPYC).", "search for a cluster's structures on the learned potential PET-OMat-S v1.0.0 (143 atoms): 693 s on 8 vCPUs (AMD EPYC).", "r²SCAN+rVV10 points of a first look at a cluster, in the DFT code, 9 runs (143 atoms): 79 to 215 s each on 8 vCPUs (AMD EPYC, Intel Xeon).", "r²SCAN+rVV10 points of a first look at a cluster (first steps chosen on PET-MAD-S v1.6.0, corrected to them), in the DFT code, 4 runs (143 atoms): 97 to 189 s each on 8 vCPUs (AMD EPYC, Intel Xeon).", "r²SCAN+rVV10 points of a first look at a cluster (first steps chosen on PET-OMat-S v1.0.0, corrected to them), in the DFT code, 3 runs (143 atoms): 138 to 305 s each on 8 vCPUs (AMD EPYC, Intel Xeon).", "r²SCAN+rVV10 points that relax a cluster, in the DFT code, 5 runs (143 atoms): 50 to 1,030 s each on 8 vCPUs (AMD EPYC, Intel Xeon).", "r²SCAN+rVV10 points that relax a cluster (first steps chosen on PET-MAD-S v1.6.0, corrected to them), in the DFT code (143 atoms): 160 s on 8 vCPUs (Intel Xeon).", "r²SCAN+rVV10 points that relax a cluster, with the search for lower states, in the DFT code, 4 runs (143 atoms): 302 to 482 s each on 16 vCPUs (AMD EPYC).", "PBEsol points that relax a cluster, with the search for lower states, in the DFT code, 2 runs (143 atoms): 156 to 535 s each on 16 vCPUs (AMD EPYC, Intel Xeon).", "rev-vdW-DF2 points that relax a cluster, with the search for lower states, in the DFT code, 2 runs (143 atoms): 297 to 376 s each on 16 vCPUs (AMD EPYC, Intel Xeon).", "r²SCAN+rVV10 single points of a cluster lifted off its slab, with the search for lower states, in the DFT code, 2 runs (3 atoms): 129 to 144 s each on 8 vCPUs (AMD EPYC, Intel Xeon)."]}